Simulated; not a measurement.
{"series": "Adsorption of water and the alcohols, ROH, on Si₀.₅Ge₀.₅(100), with OH on each dimer's Si and H on its Ge, on alternate sides of the row", "what_changes": "the group R", "about": "These values are gathered from the members' own records, and the series may have further members that aren't given here. A pair of members is compared in the methods that have both. The methods disagree on it if two put it in opposite orders, each by more than any stated margin, and it's otherwise too close to tell if one is within that margin. Signs are counted likewise. A percentage is null where the mean size is within the margin. Agreement between methods doesn't show that they're right.", "quantities": [{"quantity": "adsorption energy, in eV", "methods_and_checks": ["Plane-wave PAW DFT, with one adsorbate in a periodic slab's cell. A learned potential proposed the poses, r²SCAN+rVV10 relaxed the best, and the other functionals took its lowest structure, which they relaxed again on metals and left as it was elsewhere, so another form may be lower in them. Each value is for the lowest structure found in which the adsorbate stays whole, counted from the clean slab and the free adsorbate, and is negative for binding. A member that reacted in every start, or in effect in its lowest structure, is missing. Reactions weren't searched for and no barrier was calculated, so a member with no remark on a lower product may be only metastable too. Members can also differ in their cell, as each one's coverage shows, and unlike surfaces in their slab's thickness and in how fully they're ended."], "members": [{"member": "H2O", "note": "0.8 per nm²; hydrogen-bonded; its class is unchecked against measurements", "r²SCAN+rVV10": -0.68, "rev-vdW-DF2": -0.64, "RPBE-D3": -0.55, "HSE06-D3": -0.65, "ωB97M-V": -0.63}, {"member": "MeOH", "note": "0.8 per nm²; hydrogen-bonded; its class is unchecked against measurements", "r²SCAN+rVV10": -0.71, "rev-vdW-DF2": -0.69, "RPBE-D3": -0.61, "HSE06-D3": -0.7, "ωB97M-V": -0.69}, {"member": "EtOH", "note": "0.8 per nm²; hydrogen-bonded; its class is unchecked against measurements", "r²SCAN+rVV10": -0.75, "rev-vdW-DF2": -0.71, "RPBE-D3": -0.65, "HSE06-D3": -0.73, "ωB97M-V": -0.73}, {"member": "iPrOH", "note": "0.8 per nm²; hydrogen-bonded; its class is unchecked against measurements", "r²SCAN+rVV10": -0.79, "rev-vdW-DF2": -0.75, "RPBE-D3": -0.68, "HSE06-D3": -0.78, "ωB97M-V": -0.78}], "agreement": {"margin": 0.05, "all methods": {"on_each_member's_sign": {"agree": 4, "disagree": 0}, "on_each_pair's_order": {"agree": 3, "disagree": 0, "too_close_to_tell": 3}}, "rev-vdW-DF2 against r²SCAN+rVV10": {"on_each_member's_sign": {"agree": 4, "disagree": 0}, "on_each_pair's_order": {"agree": 3, "disagree": 0, "too_close_to_tell": 3}, "mean_difference": 0.035, "mean_absolute_difference_as_percent_of_the_mean_size": 4.8, "mean_absolute_difference_in_changes_between_members_as_percent_of_their_mean_size": 16.2}, "RPBE-D3 against r²SCAN+rVV10": {"on_each_member's_sign": {"agree": 4, "disagree": 0}, "on_each_pair's_order": {"agree": 3, "disagree": 0, "too_close_to_tell": 3}, "mean_difference": 0.11, "mean_absolute_difference_as_percent_of_the_mean_size": 15.0, "mean_absolute_difference_in_changes_between_members_as_percent_of_their_mean_size": 27.0}, "HSE06-D3 against r²SCAN+rVV10": {"on_each_member's_sign": {"agree": 4, "disagree": 0}, "on_each_pair's_order": {"agree": 3, "disagree": 0, "too_close_to_tell": 3}, "mean_difference": 0.0175, "mean_absolute_difference_as_percent_of_the_mean_size": 2.4, "mean_absolute_difference_in_changes_between_members_as_percent_of_their_mean_size": 18.9}, "ωB97M-V against r²SCAN+rVV10": {"on_each_member's_sign": {"agree": 4, "disagree": 0}, "on_each_pair's_order": {"agree": 3, "disagree": 0, "too_close_to_tell": 3}, "mean_difference": 0.025, "mean_absolute_difference_as_percent_of_the_mean_size": 3.4, "mean_absolute_difference_in_changes_between_members_as_percent_of_their_mean_size": 32.4}}}]}